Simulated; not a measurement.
{"formula": "Y16Mg3Rh4Al", "space_group": "R3m", "property": "Bader charges", "method": {"name": "r²SCAN, with Bader's analysis of the density", "program": "our DFT code", "known_error": "In our tests on over 100 crystals, our DFT code's and VASP's mean charges of an element differed by 0.01 e in the median, and by about 0.3 e at most, in perchlorates, where our DFT code's match a calculation with all the electrons."}, "notes": ["Sites are numbered by element in the order of the structure's list, and are given only where an element's atoms differ by 0.05 e or more.", "A Bader charge is not an oxidation state: in a salt it's usually smaller, and in an alloy it also counts how the atoms share the space.", "Our own script averages the atoms' charges, and gives any maximum of the density on a bond between two like atoms of a non-metal or metalloid to those atoms.", "Electrons between the atoms, as in an electride, count as an atom's unless the density has a maximum there."], "caution": "The crystal's structure or ground state is in some doubt; see the notes after the results.", "structure": {"cell": {"a": 9.722, "c": 23.677}, "sites": [["Y", "3a", 0, 0, 0], ["Y", "9b", 0.1229, 0.8771, 0.6588], ["Y", "9b", 0.1274, 0.8726, 0.4088], ["Y", "9b", 0.2029, 0.7971, 0.7942], ["Y", "9b", 0.2089, 0.7911, 0.2], ["Y", "9b", 0.2082, 0.7918, 0.9498], ["Mg", "9b", 0.2296, 0.7704, 0.5365], ["Rh", "3a", 0, 0, 0.2038], ["Rh", "9b", 0.1452, 0.8548, 0.0598], ["Al", "3a", 0, 0, 0.7635]], "relaxed_in": "r²SCAN", "starting_structure": "a guess, made by putting other elements into another crystal's structure, and relaxing or resizing it with learned potentials"}, "values": {"mean_charges_e": {"Y": 1.03, "Mg": -0.64, "Rh": -2.77, "Al": -3.04}, "charges_of_unlike_sites_e": {"Y1": 1.3, "Y2": 0.65, "Y3": 1.2, "Y4": 1.31, "Y5": 0.73, "Y6": 1.14}, "mean_basin_volumes_Å3": {"Y": 22.8, "Mg": 28.0, "Rh": 36.4, "Al": 48.3}, "electrons_outside_the_atoms_per_formula_unit": 0.38}, "ground_state": {"method": "r²SCAN", "program": "our DFT code", "energy_above_hull_meV_per_atom": 0, "magnetic_order": "ferromagnetic", "kind_of_order_is_decided_in_this_method": false}, "notes_on_the_results": {"notes": ["The density has maxima away from the nuclei, whose 0.38 electrons per formula unit belong to no atom.", "The remaining notes are on the crystal's structure and ground state.", "The magnetic order is undecided, since the lowest states are too close to rank with confidence. DFT often gives a metal weak moments that the real one lacks, so this one's may not be real."]}, "run_times": {"this_property": ["Our DFT code, r²SCAN single point with Bader charges (24 atoms, 5×5×5 k-mesh, spin-polarised): 2.9 min on 16 vCPUs (Intel Xeon)."]}}